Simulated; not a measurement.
{"formula": "BiCd2O2(PO4)", "space_group": "Cmc2_1", "property": "band gap", "method": {"name": "HSE06, without phonons or spin–orbit coupling, but for the values that name the coupling", "program": "dft", "known_error": "In our tests on 56 compounds of Tl, Pb or Bi, HSE06 without spin–orbit coupling missed the measured gap by 0.5 eV on average, and was usually too wide."}, "notes": ["HSE06's band edges were sought on its k-mesh, at points where the ground state's bands lie at or near their edges, and where its own levels pointed to a narrower gap. So a place that symmetry doesn't fix is usually taken from those bands, and is only rough.", "The change that spin–orbit coupling makes to the gap is from HSE06 made self-consistent with it.", "In our tests on 16 gaps under 4 eV, HSE06 with the coupling was 0.2 eV narrower than measured on average, and it can be 1 eV narrower in an ionic crystal.", "Coordinates of k are in the reciprocal axes of the conventional cell."], "structure": {"cell": {"a": 8.534, "b": 11.828, "c": 5.384}, "sites": [["Bi", "4a", 0, 0.0962, 0], ["Cd", "8b", 0.1942, 0.3939, 0.0035], ["P", "4a", 0, 0.3177, 0.5422], ["O", "4a", 0, 0.3261, 0.2536], ["O", "4a", 0, 0.4354, 0.6706], ["O", "8b", 0.1495, 0.2565, 0.6322], ["O", "8b", 0.1557, 0.0016, 0.2587]], "relaxed_in": "r²SCAN", "starting_structure": "a guess, made by putting other elements into another crystal's structure, and relaxing or resizing it with learned potentials"}, "values": {"band_gap_eV": 4.18, "gap_type": "indirect, but nearly direct", "valence_top_at": "zone-boundary point k = (0.5, 0.5, 0)", "conduction_bottom_at": "near k = (0.5, 0, 0)", "least_direct_gap_eV": 4.21, "least_direct_gap_at": "zone-boundary point k = (0.5, 0.5, 0)", "band_gap_with_spin_orbit_eV": 3.96, "gap_type_with_spin_orbit": "indirect", "least_direct_gap_with_spin_orbit_eV": 4.02}, "ground_state": {"method": "r²SCAN", "program": "dft", "energy_above_hull_meV_per_atom": 0, "band_gap_eV": 3.32, "band_gap_with_spin_orbit_eV": 3.15, "magnetic_order": "none"}, "notes_on_the_results": {"notes": ["At their nearest, the two edges' k-points lie 0.27 Å⁻¹ apart."]}, "run_times": {"this_property": ["HSE06 single point with band energies, 2 runs (20 atoms): 33 s (3×3×3 k-mesh, bands at 4 k-points) and 59 s (36 k-points, bands at 3 k-points) on 16 vCPUs (Intel Xeon).", "HSE06+SOC single point with band energies (20 atoms, 3×3×3 k-mesh, bands at 4 k-points): 3.6 min on 32 vCPUs (Intel Xeon).", "Together these used 2.4 vCPU-hours."]}}